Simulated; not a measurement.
{"property": "structure and energy of a dislocation's core", "host": "InN", "host_structure": "wurtzite", "dislocation": "threading screw (c-type) dislocation", "burgers_vector": "[0001], 5.72 Å long", "line": "[0001]", "form": "a bonding that the learned potential proposed, split or spread over 7 Å", "series": "The threading screw (c-type) dislocation by host and by form, and the dislocations of InN.", "cell": "A periodic cell of 336 atoms, 5.7 Å long along the line, has two straight dislocations of opposite sign. Each lies 20 Å from the nearest other, and the cell was strained to cancel its mean stress, except along the line.", "method": "Plane-wave PAW DFT, at 0 K, with no vibrations or spin–orbit coupling. Every run has a cutoff of 330 eV (the middle of its fade, and below the program's default for many elements) and Gaussian smearing of 0.01 eV. r²SCAN relaxed the structures, at its own lattice. The values in HSE06 and LAK are single points on those, scaled for LAK to its own volume. Each supercell's energy follows the DFT code's search for lower electronic states, magnetic ones included. Forces are under 0.005 eV/Å on a 1×1×2 k-mesh that is shifted by a quarter step. The final energies and bands are on Γ-centred meshes, of 1×1×8 in r²SCAN and LAK, and 1×1×4 in HSE06.", "search": "Classical potentials, fitted to other crystals of this sort or to this one, relaxed 2378 starts from elasticity, some after heating. DFT relaxed 4 of their low or well-known forms. The learned potential PET-MAD then relaxed 480 random leaps from the lowest, and DFT relaxed 5 of its other forms. Only neutral, stoichiometric cells of this period were tried.", "definition": "Energies are for each Å of one dislocation, as the mean of the two. The excess is over the same atoms in the perfect crystal, and depends on this cell. The core's energy is that less the array's anisotropic elastic energy, such that a lone dipole of width d along x has 2 E_core + 2 K ln(d/b). So it depends on the choice of b as the core's radius. The excess volume is the cell's over the crystal's for the same atoms, at the crystal's length along the line. Forms are compared by the core's energy, with r²SCAN's elastic energies in every method.", "known_errors": "This kind of calculation missed its check against measurements. Only 4 of 11 HSE06 level depths were within a factor of 1.5 (median error 61%), and those of partials in CdTe, ZnSe and GaN, which charge each other in these cells, were 680–850% too deep. r²SCAN matched 9 of 11 imaged forms, no better than guessing, missing AlN's edge and GaN's mixed core. Two spacings in CdTe were 1% and 11% too wide. Energies and bond lengths are unchecked. For the lowest forms of 12 partials and Lomer dislocations, a cell with 1.8 times the atoms changed the core's energy by 0.005 eV/Å (2%) on average, and the array's HSE06 gap by 0.05 eV (5%). Split and metallic cores can change several times as much. In 19 random cases, twice as many leaps from another seed found a lower form twice, by up to 0.015 eV/Å (4%), and once missed the first search's, by 0.07 eV/Å (12%). In 58 tests of r²SCAN, PBEsol and RPBE on small cells, these settings gave forces within 0.5% of those at 600 eV with the default cores.", "doubts": ["Some of these results are doubtful; see the notes after them."], "excess_energy_eV_per_ang": {"r²SCAN": 2.264, "HSE06": 2.379, "LAK": 2.37}, "agreement": "They span 0.115 eV/Å, or 5% of their mean size.", "in_r²SCAN": {"core_energy_eV_per_ang": 1.684, "elastic_energy_eV_per_ang": 0.58, "prefactor_K_eV_per_ang": 0.824, "excess_volume_ang3_per_ang": -0.5, "crystal": {"lattice_ang": {"a": 3.548, "c": 5.722}, "stiffness_GPa": {"C11": 223, "C12": 110, "C13": 91, "C33": 228, "C44": 51}}}, "forms": {"energy_over_r²SCAN's_lowest_form_eV_per_ang": {"a bonding that the learned potential proposed, split or spread over 7 Å": {"r²SCAN": 0.0, "HSE06": 0.0, "LAK": 0.0}, "another bonding, which relaxed from the start 'double 6 ring, with bonds between like atoms', split or spread over 7 Å (rings as seen along the line)": {"r²SCAN": 0.03, "HSE06": 0.043, "LAK": 0.03}, "another bonding, which relaxed from the start 'double 6 ring, with its middle columns unbonded', split or spread over 7 Å (rings as seen along the line)": {"r²SCAN": 0.031, "HSE06": 0.045, "LAK": 0.03}, "double 6 ring, with its middle columns unbonded (rings as seen along the line)": {"r²SCAN": 0.43, "HSE06": 0.469, "LAK": 0.414}}, "agreement": "No method puts another form more than 0.005 eV/Å below r²SCAN's lowest.", "starts_that_gave_no_form_of_their_own": {"single 6 ring": "It became like the form: double 6 ring, with its middle columns unbonded (rings as seen along the line)."}}, "Kohn_Sham_levels": {"about": "In eV above the perfect crystal's valence edge, as the potential at the atoms farthest from the cores places it, and at the mesh's k-points. They include the shifts from the array's strain. Where has_gap is false, bands overlap or are partly filled. bands has up to four filled and four empty ones that reach into the gap (in a magnetic cell each is one spin's), each as its lowest and highest level, its filling, and at its end nearest mid-gap its shares within 2.3 bonds of each core (where an even spread gives 0.08).", "r²SCAN": {"crystal's_gap": 0.08, "highest_filled_level": 0.89, "lowest_empty_level": 0.98, "has_gap": true}, "HSE06": {"crystal's_gap": 0.68, "highest_filled_level": 1.17, "lowest_empty_level": 1.4, "has_gap": true, "bands": [[0.43, 0.66, 1.0, 0.0, 0.93], [0.52, 0.67, 1.0, 0.93, 0.0], [0.55, 1.16, 1.0, 0.22, 0.66], [1.01, 1.17, 1.0, 0.66, 0.23]]}, "LAK": {"crystal's_gap": 0.23, "highest_filled_level": 0.94, "lowest_empty_level": 1.06, "has_gap": true}}, "structure_in_r²SCAN": {"about": "z is along the line, and y normal to {1-100}. The atoms nearest to a core are given as element, x, y and z in Å from its middle, and Löwdin charge in e (less the cell's mean). Atoms count as bonded within 1.2 times the crystal's bond, and like ones that share no unlike neighbour within 1.22 times their covalent radii's sum and 1.4 bonds (1.5 if both lack a neighbour).", "cell_ang": [[19.41, -21.46, 2.8], [23.2, 21.46, -3.19], [0.0, 0.0, 5.72]], "one of the two cores": {"period_ang": 5.72, "in_5.72_ang_of_line": {"rings_of_3_4_5_or_7_atoms": {"4": 1, "5": 4, "7": 10}, "atoms_without_their_four_usual_neighbours": {"In bonded to 1 In and 3 N": 2, "In bonded to 2 In and 2 N": 1, "In bonded to 2 In and 3 N": 1, "N bonded to 1 In and 1 N": 1, "N bonded to 2 In and 1 N": 1}}, "shortest_and_longest_bonds_ang": {"In–N": [2.12, 2.48], "In–In": [2.71, 2.76], "N–N": [1.18, 1.18]}, "least_and_greatest_bond_angle_deg": [60, 154], "least_and_greatest_Voronoi_volume_percent_over_the_crystal's": [-12.6, 15.0], "atoms": ["N 0.34 -0.27 4.44 -0.15", "N -0.25 0.36 5.23 -0.13", "In -0.31 -1.23 1.61 0.46", "In 0.20 1.48 1.66 0.45", "N 1.75 -1.89 1.52 -0.86", "In 1.86 -1.99 5.10 0.84", "N -1.75 -2.12 0.12 -0.87", "In -1.88 -2.04 3.69 0.65", "N -1.85 2.17 1.55 -0.87", "N 1.65 2.34 0.12 -0.86", "In 1.81 2.27 3.69 0.65", "In -1.90 2.22 5.13 0.83", "In 3.44 -0.84 2.65 0.88", "N 3.55 -0.73 4.84 -0.87", "In -3.51 1.09 2.68 0.88", "In -3.57 -0.97 0.35 0.87", "In 3.49 1.21 0.33 0.87", "N -3.60 0.97 4.87 -0.87", "N -3.57 -1.06 2.53 -0.87", "N 3.51 1.31 2.51 -0.87"]}}, "notes_on_the_results": {"doubts": ["In r²SCAN this cell has little or no gap, so its energy and structure may depend on the few k-points along the line, and a hybrid's gap or moments there can be false.", "A core is split or spread over 7 Å, so its parts lie nearer to the other dislocation than its middle does, and its energy depends on this cell more than a compact one's."]}, "run_times": ["r²SCAN relaxations of a clean dipole's atoms and cell, in the DFT code, 6 runs (336 atoms): 1,247 to 2,267 s each on 16 vCPUs (AMD EPYC).", "r²SCAN single point of a clean dipole, with a search for lower electronic states, in the DFT code (336 atoms): 34 s on one H200.", "HSE06 single point of a clean dipole, with a search for lower electronic states, in the DFT code (336 atoms): 67 s on one H100.", "LAK single point of a clean dipole, with a search for lower electronic states, in the DFT code (336 atoms): 42 s on one H200.", "a search for other forms of the cores, with the learned potential PET-MAD, 3 runs (336 atoms): 500 to 1,368 s each on 16 vCPUs (AMD EPYC, Intel Xeon).", "r²SCAN single point of the perfect supercell, with a search for lower electronic states, in the DFT code (336 atoms): 31 s on one H200.", "HSE06 single point of the perfect supercell, with a search for lower electronic states, in the DFT code (336 atoms): 42 s on one H200.", "LAK single point of the perfect supercell, with a search for lower electronic states, in the DFT code (336 atoms): 34 s on one H200."]}